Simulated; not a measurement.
{"formula": "SiTe2", "space_group": "P2_1/c", "property": "effective masses", "method": {"name": "r²SCAN+rVV10 without spin–orbit coupling or phonons, as the bare bands' conductivity masses, averaged over each edge's carriers at 300 K", "program": "The DFT code and BoltzTraP2 26.3.1", "known_error": "In our tests against HSE06 with spin–orbit coupling, r²SCAN's mean masses were 8% off for the electrons of 12 semiconductors and 13% off for the holes of nine, which were mostly too light."}, "notes": ["A carrier's mass is the harmonic mean over directions.", "The distance to the next band is the least at one k-point, among the states within 0.1 eV of the edge.", "Spin–orbit coupling on its heavy atoms can change the masses markedly.", "The remaining notes are on the crystal's structure and ground state.", "Without spin–orbit coupling, a narrow gap in r²SCAN+rVV10 of a compound of Sb, Te, Hg or Tl can be too wide as well as too narrow.", "With spin–orbit coupling a gap in r²SCAN+rVV10 is usually too narrow, so it needn't be nearer the real one than the gap without."], "caution": "The crystal's structure or ground state is in some doubt; see the notes after the results.", "values": {"electron_mass_mₑ": 0.69, "electron_masses_by_direction_mₑ": {"at 10° from the normal to the bc plane": 0.52, "along b": 0.72, "at 10° from c": 0.94}, "electron_density_of_states_mass_mₑ": 0.73, "effective_density_of_conduction_states_at_300_K_per_cm3": 1.6e+19, "conduction_bottom_at": "Γ", "distance_to_the_next_conduction_band_eV": 0.02, "hole_mass_mₑ": 0.58, "hole_masses_by_direction_mₑ": {"at 11° from c": 0.34, "along b": 0.72, "at 11° from the normal to the bc plane": 1.2}, "hole_density_of_states_mass_mₑ": 0.6, "effective_density_of_valence_states_at_300_K_per_cm3": 1.2e+19, "valence_top_at": "Γ", "distance_to_the_next_valence_band_eV": 0.12}, "structure": {"cell": {"a": 8.576, "b": 8.872, "c": 15.985, "beta": 104.44}, "sites": [["Si", "4e", 0.0563, 0.1333, 0.3363], ["Si", "4e", 0.2053, 0.129, 0.667], ["Si", "4e", 0.3629, 0.1306, 1.0004], ["Te", "4e", 0.0682, 0.127, 0.9227], ["Te", "4e", 0.0878, 0.6172, 0.9139], ["Te", "4e", 0.2333, 0.6175, 0.2489], ["Te", "4e", 0.2736, 0.1314, 0.2542], ["Te", "4e", 0.4179, 0.1221, 0.5811], ["Te", "4e", 0.4318, 0.6081, 0.5896]], "relaxed_in": "r²SCAN+rVV10", "starting_structure": "a guess, made by putting other elements into another crystal's structure, and relaxing or resizing it with learned potentials"}, "ground_state": {"method": "r²SCAN+rVV10", "program": "dft", "energy_above_hull_meV_per_atom": 0, "magnetic_order": "none"}, "notes_on_the_results": {"notes": ["The remaining notes are on the crystal's structure and ground state.", "The ground state's band edges weren't searched for again with spin–orbit coupling, so its gap with that may be too wide."]}, "run_times": {"this_property": ["r²SCAN+rVV10 single point with band energies, 6 runs (36 atoms, 12 k-points): from 22 s (bands at 18 k-points) to 2.9 min (bands at 254 k-points) on 16 vCPUs, summing to 11 min.", "BoltzTraP2, band interpolation and Boltzmann transport (36 atoms, 12 bands, 522 irreducible k-points): 13 s on 4 vCPUs (AMD EPYC).", "Together these used 3.0 vCPU-hours."]}}